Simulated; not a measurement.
{"reaction": "Al(CH3CH(CH3)O)(CH3)F + HF → Al(CH3CH(CH3)O)F2 + CH4", "what": "Protolysis in the gas: the F of HF takes the place of CH3 on Al, and that leaves with its H.", "abbreviations": {"CH3CH(CH3)O": "isopropoxide"}, "about": "One reaction of two uncharged molecules in the gas. The first is a precursor for atomic layer or chemical vapour deposition, a fragment of one or the product of its earlier exchanges, and the other a co-reactant, etchant, by-product or radical that it may meet. Such reactions run where doses overlap, and are only analogues of those on a surface. The reaction was listed by rule, so the same pair may react faster in another way, and its molecules may never have been made. Each is taken as a monomer, though some, such as BH3 and many of Al's, dimerise. Formulas show which atoms are joined, and no multiple bonds.", "method": {"program": "PySCF 2.15.1, in Gaussian basis sets with density fitting. Elements beyond Kr have scalar-relativistic core potentials, and lighter ones no relativity.", "search": "The learned potential OrbMol-v2 searched each molecule's shapes, conformers and spins. It sought the path from random guesses with the bonds half made, and by drawing the free molecules together, and followed each saddle down on both sides. Isomers of one complex are taken to interconvert freely.", "structures": "The lowest few forms of each molecule and the lowest path's saddles were relaxed in ωB97X-D3(BJ), in def2-TZVP with def2-SVP on C and H. So were that path's intermediates, and the reactants' complex and the deepest one where the potential binds them by over 34 kJ/mol, in one whole spin. That functional also gave the harmonic vibrations (by finite differences), the dipoles, the Mayer bond orders and the Hirshfeld charges, whose free atoms are spherical, spin-restricted Hartree–Fock ones.", "energies": "Single points on those structures in def2-TZVPD, with no counterpoise correction. ωB97M-V is the main method, and each molecule has the spin that is lowest in it. Open shells are unrestricted, and so is a singlet saddle, pair's complex or molecule with a partly filled d shell, where ωB97X-D3(BJ) finds that lower. Those states were tested for stability only in that functional, from which the others start. The d⁰ molecules of Cr, Ru and Os were tested too, unless a doubt says otherwise, but are taken as open shells only where all four functionals prefer that by 8 kJ/mol or more, since exact exchange favours it. Other singlet molecules are restricted and untested. r²SCAN has no exact exchange, and usually puts barriers too low. Spin–orbit coupling is left out, but for the levels of free O, OH and halogen atoms, which are from separate first-order PBE0 runs in our DFT code.", "CCSD(T)": "On restricted Hartree–Fock orbitals with a frozen core, in def2-TZVPP, plus MP2's change on going to def2-QZVPP. It isn't extrapolated to a complete basis. Transition metals' outer s and p shells, and the d shells of Ga to Br and In to I, are correlated in these valence bases with no counterpoise correction, which overbinds their saddles and complexes (by up to 26 kJ/mol, or 39%, in a few tests in MP2).", "thermal_terms": "Ideal gases at 1 bar, of rigid rotors with unscaled harmonic vibrations, each in one conformer. The entropy of modes under about 100 cm⁻¹ is damped by Grimme's formula. All the methods share these terms.", "rates": "Transition-state theory from the free reactants over each saddle, with Eckart's tunnelling. That is in series with their meeting, as hard spheres 5 Å across, and with the products' parting, by detailed balance with such a meeting (or for a single product, with its falling apart at kT/h). They're forward rates, in the limit of high pressure, with any complex in a steady state. An error of 10 kJ/mol changes one eightfold at 300 °C. The shared entropies' error can be tenfold too, and isn't in the spread."}, "known_errors": ["Against measurements on small molecules, ωB97M-V missed three of our five marks. Its reaction enthalpies are off by 7 kJ/mol on average (8%) in 27 cases with no transition metal, which passed, and by 20 (24%) in 14 with one, which missed. Its 16 rates of abstraction are off threefold on average, which passed. Its 12 other rates are off twentyfold, and their changes between like cases by 106%, which missed. The worst are its only two of transition metals: Ti(NMe2)4 with NH3 is ten million times too slow, for no known reason, and Fe(CO)4 with H2, which changes spin, 20,000 times too fast. Its 20 activation energies are off by 7 kJ/mol (42%), which missed. In that order CCSD(T), which lacks that Ti case, is off by 6%, 16%, elevenfold, eightfold and 21%. Four more cases have no calculated rate. Nearly all the rates are of silanes and germanes, and none is of Mo, W, Ru, Rh or Ir, nor of an exchange between centres, a silylation, an addition to an oxo or a transfer of O.", "In 47 random cases with a rate, most of them small, a separate search from other random starts gave one over ten times higher in 1 (2%), by 300,000 times, and over ten times lower in 2.", "DFT refines only the potential's lowest saddle for a stage, unless that fails. "], "molecules": {"Al(CH3CH(CH3)O)(CH3)F": {"spin": "singlet", "reacting_bonds": ["Al–C 1.93 Å, order 1.13"], "charges_e": ["Al +0.67"], "dipole_D": 0.85, "symmetry_number": 1}, "HF": {"spin": "singlet", "reacting_bonds": ["H–F 0.93 Å, order 0.97"], "dipole_D": 1.9, "symmetry_number": 1}, "Al(CH3CH(CH3)O)F2": {"spin": "singlet", "reacting_bonds": ["Al–F 1.64 Å, order 1.13"], "charges_e": ["Al +0.77"], "dipole_D": 2.54, "symmetry_number": 1}, "CH4": {"spin": "singlet", "reacting_bonds": ["H–C 1.10 Å, order 1.00"], "dipole_D": 0.0, "symmetry_number": 12}}, "reaction_enthalpy_at_298_K_kJ_mol": {"ωB97M-V": -165.0, "PW6B95-D3(BJ)": -168.5, "PBE0-D3(BJ)": -159.8, "r²SCAN-D4": -172.6, "CCSD(T)": -170.2, "range": "12.8 kJ/mol, 8% of their mean size", "signs": "agree"}, "of_which_zero_point_kJ_mol": 6.2, "reaction_entropy_at_298_K_J_mol_K": -9.2, "ωB97M-V_reaction_free_energy_at_1_bar_kJ_mol": {"100 °C": -161.8, "200 °C": -160.9, "300 °C": -159.9, "400 °C": -158.7}, "paths": [{"whole_spin": "singlet", "tries": 208, "path": "The lowest found. A lower one may exist.", "stages": [{"saddle_between": "the reactants' complex and the products' complex, by descents on the potential, whose saddle is like this one", "imaginary_mode_cm-1": "593i", "enthalpy_over_the_free_reactants_at_298_K_kJ_mol": {"ωB97M-V": -18.4, "PW6B95-D3(BJ)": -17.2, "PBE0-D3(BJ)": -23.6, "r²SCAN-D4": -35.1, "CCSD(T)": -13.3, "range": "21.8 kJ/mol, 101% of their mean size", "signs": "agree"}, "of_which_zero_point_kJ_mol": 1.9, "entropy_at_298_K_J_mol_K": -146.2, "parting": ["Al–C 2.03 Å, order 0.85", "H–F 1.07 Å, order 0.58"], "forming": ["Al–F 1.91 Å, order 0.50", "H–C 1.60 Å, order 0.28"], "charge_on_the_first_reactants_atoms_e": -0.04, "structure_Å": "Al 0.00 0.00 0.00; C 0.79 -0.96 -1.61; H 1.31 -1.82 -1.15; H 1.49 -0.60 -2.39; H -0.10 -1.32 -2.16; C -2.84 -0.54 1.87; H -3.62 -0.29 2.61; H -1.91 -0.79 2.42; H -3.16 -1.43 1.32; C -2.60 0.62 0.92; H -3.55 0.85 0.39; C -2.13 1.88 1.64; H -2.87 2.22 2.38; H -1.19 1.68 2.19; H -1.95 2.69 0.93; O -1.66 0.25 -0.09; F 0.74 -0.33 1.45; F 0.98 1.45 -0.77; H 1.12 0.58 -1.37"}], "lowest_complexes_found": [{"what": "the reactants' complex", "enthalpy_over_the_free_reactants_at_298_K_kJ_mol": {"ωB97M-V": -45.8, "PW6B95-D3(BJ)": -44.8, "PBE0-D3(BJ)": -43.6, "r²SCAN-D4": -50.8, "range": "7.2 kJ/mol, 16% of their mean size", "signs": "agree"}, "entropy_at_298_K_J_mol_K": -129.7, "parting": ["Al–C 1.93 Å, order 1.12", "H–F 0.96 Å, order 0.85"], "forming": ["Al–F 2.10 Å, order 0.33", "H–C 3.49 Å, order 0.00"], "charge_on_the_first_reactants_atoms_e": -0.14}]}], "rates": {"°C": [100, 200, 300, 400], "log10_rate_constant_cm3_per_molecule_and_s": {"ωB97M-V": [-11.5, -11.8, -12.0, -12.1], "PW6B95-D3(BJ)": [-11.6, -11.9, -12.1, -12.2], "PBE0-D3(BJ)": [-10.7, -11.2, -11.5, -11.7], "r²SCAN-D4": [-9.5, -10.0, -10.5, -10.8], "CCSD(T)": [-12.2, -12.4, -12.5, -12.5], "range": [2.7, 2.4, 2.0, 1.7]}, "ωB97M-V_log10_chance_per_collision": [-2.2, -2.6, -2.8, -3.0], "ωB97M-V_limited_at_300_°C_by": "a saddle", "ωB97M-V_tunnelling_factor_at_the_highest_saddle": [1.0, 1.0, 1.0, 1.0]}, "doubts": ["Some of these results are doubtful; see the notes after them."], "notes_on_the_results": {"doubts": ["Its highest saddle lies below the free reactants in electronic energy, where transition-state theory overstates the rate. No barrier was sought on the way into the complex before it."]}, "run_times": ["search over shapes, conformers and spins, with the learned potential OrbMol-v2, 4 runs (2 to 17 atoms): 9 to 81 s each on 4 vCPUs (AMD EPYC, Intel Xeon).", "ωB97X-D3(BJ) relaxations and vibrations, and single points in four functionals, in PySCF, 2 runs (14 to 17 atoms): 616 to 859 s each on 8 vCPUs (AMD EPYC).", "ωB97X-D3(BJ) relaxations and vibrations, and single points in four functionals, in PySCF, 2 runs (2 to 5 atoms): 10 to 15 s each on 4 vCPUs (AMD EPYC).", "search for a reaction's path, with the learned potential OrbMol-v2, 2 runs (19 atoms): 332 to 606 s each on 16 vCPUs (AMD EPYC, Intel Xeon).", "ωB97X-D3(BJ) saddle search and vibrations, and single points in four functionals, in PySCF (19 atoms): 1,123 s on 8 vCPUs (AMD EPYC).", "ωB97X-D3(BJ) relaxation of a complex, its vibrations, and single points in four functionals, in PySCF (19 atoms): 1,441 s on 8 vCPUs (Intel Xeon).", "CCSD(T) in a triple-zeta basis, and MP2 in that and a quadruple-zeta one, in PySCF (19 atoms): 2,553 s on 32 vCPUs (AMD EPYC).", "CCSD(T) in a triple-zeta basis, and MP2 in that and a quadruple-zeta one, in PySCF, 2 runs (14 to 17 atoms): 916 to 2,617 s each on 16 vCPUs (AMD EPYC).", "CCSD(T) in a triple-zeta basis, and MP2 in that and a quadruple-zeta one, in PySCF, 2 runs (2 to 5 atoms): 4 to 7 s each on 4 vCPUs (AMD EPYC)."]}